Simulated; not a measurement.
{"property": "nucleation of a metal on a surface: a small cluster", "metal": "Al", "atoms": 2, "substrate": "Mo(110), with half a layer of O in threefold hollows (2×1)", "series": ["Al clusters on Mo(110), with half a layer of O in threefold hollows (2×1), by the number of atoms", "Clusters of 2 atoms on Mo(110), with half a layer of O in threefold hollows (2×1), by the metal", "Clusters of 2 Al atoms, by the substrate"], "slab": "The slab was cut from the bulk crystal, with 4 atomic layers. The lowest 2 are held at the bulk's places. Its cell has 72 atoms. The pattern of O is borrowed from W(110).", "method": "Plane-wave PAW DFT, with a dipole correction, a 3×3 k-mesh and 0.15 eV of Gaussian smearing, from which the energies are extrapolated to none. r²SCAN+rVV10 (cutoff 570 eV) chose the structures. RPBE (510 eV) and PBEsol (510 eV) relaxed those again wherever they give a value, with no wider search. All are on r²SCAN+rVV10's lattice. In the DFT code each final energy had a search for lower electronic states with collinear spins, which doesn't try every magnetic order. There is no spin–orbit, zero-point or thermal term, and no vibrations were calculated. The free atom is in each method's lowest state, which needn't be the real atom's.", "search": "The learned potentials PET-MAD-S v1.6.0 and PET-OMat-S v1.0.0 (with D3) and a third one relaxed 430 random, grown and altered starts, and any that split or came within 4.3 Å of its periodic image was dropped. r²SCAN+rVV10 at 450 eV on a 2×2 k-mesh shifted off Γ began to relax 8 of their low structures, and went on with 1, of which 1 had the full settings. A potential also chose some of the relaxations' steps, but every structure here ends on DFT's own forces (at most 0.06 eV/Å, or 0.08 in the other relaxed methods).", "definitions": "On the learned potentials most of this metal's clusters break bonds of this surface, so flat and heaped ones aren't compared. The energies are of the lowest structure that was met by relaxing clusters onto the surface, and include any reaction, so the binding against free atoms is only a lower bound. A positive binding is a gain.", "known_errors": "This method missed our own marks against measurements. In r²SCAN+rVV10, dimers' binding on metals had a median error of 47% (0.09 eV; always guessing the measured median gives 34%), too strong in 6 of 14, with the right sign in 10 of 11 changes over 0.1 eV. Lone atoms' binding, nearly all on metals, had a median error of 26% (0.53 eV; always guessing the measured median gives 15%), too strong in 21 of 26, with the right sign in 48 of 62 changes over 0.1 eV. Whether the flat cluster of six is the lower gave the observed wetting in 50 of 59 pairs, and wrongly said 'wets' in 9 and 'does not wet' in 0, while guessing that metals alone are wetted gets 50. No nitride, silica or passivated face was among these. A search of twice the effort from another seed, on 5 random pairs of this sort, ended over 0.1 eV lower for 3 of 10 structures and as much higher for 1 (by at most 0.6 eV, or 4% of that one's binding against free atoms).", "doubts": ["Some of these results are doubtful; see the notes after them."], "energies_eV": {"binding per atom, against lone adatoms": {"r²SCAN+rVV10": 0.42, "RPBE": 0.56, "PBEsol": 0.49}, "energy per atom over the bulk metal": {"r²SCAN+rVV10": -0.24, "RPBE": -0.18, "PBEsol": -0.16}, "binding per atom, against free atoms": {"r²SCAN+rVV10": 3.98, "RPBE": 3.34, "PBEsol": 3.97}}, "agreement_on_the_sign": {"binding per atom, against lone adatoms": "all 3 methods agree"}, "structures_in_r²SCAN+rVV10": {"surface_cell_ang": [[10.89, 0.0], [-3.63, 10.27]], "lowest": {"shape": "a line", "distances_between_neighbours_ang": [2.7], "each_atom's_nearest_in_the_slab_ang": ["O 1.73, O 1.83", "O 1.72"], "heights_over_the_clean_slab's_highest_atom_but_H_ang": [1.01, 0.93], "slab_bonds_parted": {"Mo–O": 3}, "largest_move_of_a_slab_atom_but_H_ang": 2.32, "bader_charge_e": 2.99, "atoms'_Hirshfeld_moments_muB": [0.0, 0.0], "moment_of_the_cell_muB": 0.0, "work_function_eV": 4.99, "binding_within_the_cluster_lifted_off_and_frozen_eV": 1.63, "binding_of_that_frozen_cluster_to_the_slab_eV": 6.33, "distance_to_its_periodic_image_ang": 9.0, "atoms_from_its_middle_ang": ["Al -1.03 -0.88 0.04", "Al 1.03 0.88 -0.04"], "nearest_slab_atoms_ang": ["O 0.03 0.02 1.07", "O -0.01 -2.16 -0.78", "Mo 2.15 2.14 -2.06", "Mo 0.37 -0.49 -2.25", "Mo -2.45 -0.42 -2.20", "Mo -0.43 2.09 -2.15", "Mo -1.51 -2.94 -2.14", "Mo 3.03 -0.32 -2.05"]}}, "lone_adatom": {"binding_against_the_free_atom_eV": {"r²SCAN+rVV10": 3.56, "RPBE": 2.78, "PBEsol": 3.47}, "in_r²SCAN+rVV10": {"each_atom's_nearest_in_the_slab_ang": ["O 1.83, O 1.85"], "heights_over_the_clean_slab's_highest_atom_but_H_ang": [1.1], "largest_move_of_a_slab_atom_but_H_ang": 0.26, "bader_charge_e": 1.32, "atoms'_Hirshfeld_moments_muB": [0.5], "moment_of_the_cell_muB": 0.7, "work_function_eV": 4.83}}, "free_atom's_unpaired_electrons": {"r²SCAN+rVV10": 1.0, "RPBE": 1.0, "PBEsol": 1.0}, "bulk_metal_cohesive_energy_eV": {"r²SCAN+rVV10": 3.74, "RPBE": 3.16, "PBEsol": 3.81}, "clean_slab_in_r²SCAN+rVV10": {"work_function_eV": 5.16}, "notes_on_the_results": {"doubts": ["On the learned potentials, bonds of the slab parted under 75% of the clusters of four that were let down on it. Such structures are many, so a lower one may well have been missed, for the lone adatom too."]}, "run_times": ["relaxations with a learned potential, and not DFT, 3 runs (73 to 74 atoms): 5 to 14 s each on one shared H100.", "search for a cluster's structures on the learned potential PET-MAD-S v1.6.0, 2 runs (73 to 74 atoms): 197 to 581 s each on 8 vCPUs (AMD EPYC).", "search for a cluster's structures on the learned potential PET-OMat-S v1.0.0, 2 runs (73 to 74 atoms): 427 to 1,090 s each on 8 vCPUs (AMD EPYC).", "r²SCAN+rVV10 points of a first look at a cluster, in the DFT code, 7 runs (73 to 74 atoms): 10 to 12 s each on one H100.", "r²SCAN+rVV10 points of a first look at a cluster (first steps chosen on PET-MAD-S v1.6.0, corrected to them), in the DFT code, 5 runs (73 to 74 atoms): 18 to 20 s each on one H100.", "r²SCAN+rVV10 points of a first look at a cluster (first steps chosen on PET-OMat-S v1.0.0, corrected to them), in the DFT code, 2 runs (73 to 74 atoms): 16 to 19 s each on one H100.", "r²SCAN+rVV10 points that relax a cluster, with the search for lower states, in the DFT code (74 atoms): 55 s on one H100.", "RPBE points that relax a cluster, with the search for lower states, in the DFT code (74 atoms): 29 s on one H100.", "PBEsol points that relax a cluster, with the search for lower states, in the DFT code (74 atoms): 26 s on one H100.", "r²SCAN+rVV10 single points of a cluster lifted off its slab, with the search for lower states, in the DFT code (2 atoms): 24 s on one H100.", "r²SCAN+rVV10 relaxation of a clean slab (72 atoms): 692 s on 16 vCPUs (AMD EPYC).", "test of whether clusters break a slab's bonds, on the learned potential PET-MAD-S v1.6.0 (76 atoms): 98 s on 4 vCPUs (Intel Xeon).", "test of whether clusters break a slab's bonds, on the learned potential PET-OMat-S v1.0.0 (76 atoms): 172 s on 4 vCPUs (Intel Xeon).", "drawing of a cluster's random starts, 5 runs (73 to 75 atoms): 3 to 4 s each on 4 vCPUs (AMD EPYC, Intel Xeon).", "r²SCAN+rVV10 points that relax a cluster (first steps chosen on PET-MAD-S v1.6.0, corrected to them), in the DFT code (73 atoms): 21 s on one H100.", "r²SCAN+rVV10 points that relax a cluster, with the search for lower states (first steps chosen on PET-MAD-S v1.6.0, corrected to them), in the DFT code, 2 runs (73 atoms): 56 to 109 s each on one H100.", "RPBE relaxation of a clean slab, 2 runs (72 atoms): 84 to 401 s each on 16 vCPUs (AMD EPYC).", "RPBE points that relax a cluster, with the search for lower states (first steps chosen on PET-MAD-S v1.6.0, corrected to them), in the DFT code (73 atoms): 53 s on one H100.", "PBEsol relaxation of a clean slab, 2 runs (72 atoms): 57 to 295 s each on 16 vCPUs (AMD EPYC).", "PBEsol points that relax a cluster, with the search for lower states (first steps chosen on PET-MAD-S v1.6.0, corrected to them), in the DFT code (73 atoms): 42 s on one H100.", "r²SCAN+rVV10 single point of a clean slab, with the search for lower states, in the DFT code (72 atoms): 1,004 s on 16 vCPUs (Intel Xeon).", "r²SCAN+rVV10 states of a free atom in the DFT code (1 atoms): 332 s on 8 vCPUs (AMD EPYC).", "r²SCAN+rVV10 relaxation of a bulk metal in the DFT code (1 atoms): 8 s on 8 vCPUs (AMD EPYC).", "RPBE single point of a clean slab, with the search for lower states, in the DFT code (72 atoms): 368 s on 16 vCPUs (AMD EPYC).", "RPBE states of a free atom in the DFT code (1 atoms): 42 s on 8 vCPUs (AMD EPYC).", "RPBE relaxation of a bulk metal in the DFT code (1 atoms): 9 s on 8 vCPUs (AMD EPYC).", "PBEsol single point of a clean slab, with the search for lower states, in the DFT code (72 atoms): 280 s on 16 vCPUs (AMD EPYC).", "PBEsol states of a free atom in the DFT code (1 atoms): 78 s on 8 vCPUs (AMD EPYC).", "PBEsol relaxation of a bulk metal in the DFT code (1 atoms): 6 s on 8 vCPUs (AMD EPYC)."]}